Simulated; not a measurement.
{"title": "Ordered monolayers of R–PO(OH)₂ (R = octadecyl) on bare Pt(111)", "method": "Plane-wave PAW DFT in VASP 6.6.1, at 0 K with no vibrations. rev-vdW-DF2 relaxed the structures, and r²SCAN+rVV10, optB88-vdW and BEEF-vdW are single points on those. The three vdW-DFs use VASP's recommended PAW datasets at 500 eV, and r²SCAN+rVV10 harder ones at 600 eV. The single points have real-space projectors, a dipole correction and on a metal a finer mesh of k-points than the relaxations. Smearing is Gaussian, of 0.15 eV on a metal and otherwise 0.03, and energies are extrapolated to none. At each density, rigid molecules with extended chains were packed from random starts, the learned potential PET-MAD-S with D3 relaxed and varied the best of those, and DFT relaxed the lowest few. The free molecule is the lowest of up to four conformers, with its chain extended. A second search on the potential began from the lowest arrangements of the heads and their protons that it had found with ethyl tails.", "known_errors": "This kind of calculation missed our marks against measured monolayers, each of which was compared at its measured density, or else at the one with the lowest energy per molecule. For 33 layers the change of work function was off by 0.5 to 0.6 eV (69 to 87%, by the functional), mostly too negative, which is about as poor as guessing one value. Only 8 of those were measured from a clean face, and there rev-vdW-DF2 was off by 0.4 eV (56%). The tilts of 22 were off by 23° (109%), mostly too large. The thicknesses of 13 were off by 18%, and the densities of 18 by 19%, both mostly too small. The energies are unchecked. A second, harder search of 55 random layers found a packing over 0.1 eV lower for 3 of them, by up to 0.3 eV (16%). It moved their changes of work function, which depend strongly on the packing, by about 0.14 eV (12%) on average, and by up to 1.6 eV. Finer k-points moved 16 layers' energies by at most 0.02 eV (0.3% on average). The layer is a perfect crystal with at most three molecules in its cell, on a flat face. So small a cell can space the heads unevenly, which overstates a layer's crowding. A real layer has disordered chains, domains and pinholes, and may rebuild the face, as thiolates do on Cu, Ag and Au by binding adatoms. The search started from the stated form of the head, with acidic protons free to move, so another form may be lower. No barrier to forming the layer, or to its falling apart, was calculated. The energies leave out the entropy that a gas loses on binding, and any solvent, so they don't by themselves say which density forms. ", "face": {"name": "bare Pt(111)", "made": "The slab was cut from the bulk crystal, with 4 atomic layers. The lowest 2 are held at the bulk's places. It keeps the lattice constants of r²SCAN+rVV10, and was relaxed again in each layer's own cell."}, "molecule": {"formula": "C₁₈H₃₉O₃P", "smiles": "OP(=O)(O)CCCCCCCCCCCCCCCCCC", "R": "octadecyl"}, "equation": "R–PO(OH)₂ → RPO₃H* + ½ H₂", "notation": "* marks what is on the face, and a negative energy is downhill from the clean face and the gas. A tilt is from the face's normal, and the thickness runs from the clean face's highest atom to each molecule's highest, both other than H, and is averaged over the cell's molecules. The change of work function is that of the vacuum level over the face, against that under the slab.", "layers": [{"molecules_per_nm²": 5.0, "area_per_molecule_Å²": 20.0, "molecules_in_the_cell": 1, "k_points": "10×10", "energy_of_the_equation_per_molecule_eV": {"rev-vdW-DF2": -2.18, "r²SCAN+rVV10": -2.48, "optB88-vdW": -2.96, "BEEF-vdW": -1.16}, "energy_per_area_in_rev-vdW-DF2_eV_per_nm²": -10.9, "change_of_work_function_eV": {"rev-vdW-DF2": -2.35, "r²SCAN+rVV10": -2.29, "optB88-vdW": -2.28, "BEEF-vdW": -2.15}, "work_function_of_the_clean_slab_eV": {"rev-vdW-DF2": 5.99, "r²SCAN+rVV10": 5.84, "optB88-vdW": 5.99, "BEEF-vdW": 5.92}, "tilt_of_each_tail_degrees": [33], "thickness_Å": 22.6, "gauche_bonds_within_the_cell's_tails": 0, "each_molecule's_bonds_to_the_face_Å": ["O–Pt 2.14, O–Pt 2.21"], "packings_relaxed_with_the_potential": 225, "DFT's_other_packings_above_it_eV_per_molecule": [0.01, 0.03, 0.08], "notes_on_the_results": {"doubts": ["One of the face's Pt has moved by 1.0 Å under the layer, and the values include that change of the face."]}}, {"molecules_per_nm²": 4.28, "area_per_molecule_Å²": 23.4, "molecules_in_the_cell": 2, "k_points": "4×9", "energy_of_the_equation_per_molecule_eV": {"rev-vdW-DF2": -2.21, "r²SCAN+rVV10": -2.38, "optB88-vdW": -2.91, "BEEF-vdW": -1.45}, "energy_per_area_in_rev-vdW-DF2_eV_per_nm²": -9.5, "change_of_work_function_eV": {"rev-vdW-DF2": -1.91, "r²SCAN+rVV10": -1.87, "optB88-vdW": -1.84, "BEEF-vdW": -1.71}, "work_function_of_the_clean_slab_eV": {"rev-vdW-DF2": 5.98, "r²SCAN+rVV10": 5.84, "optB88-vdW": 5.98, "BEEF-vdW": 5.92}, "tilt_of_each_tail_degrees": [40, 40], "thickness_Å": 21.0, "gauche_bonds_within_the_cell's_tails": 0, "each_molecule's_bonds_to_the_face_Å": ["O–Pt 2.12, O–Pt 2.18", "O–Pt 2.13, O–Pt 2.24"], "packings_relaxed_with_the_potential": 236, "DFT's_other_packings_above_it_eV_per_molecule": [0.01, 0.01, 0.11, 0.21]}, {"molecules_per_nm²": 3.75, "area_per_molecule_Å²": 26.7, "molecules_in_the_cell": 1, "k_points": "8×9", "energy_of_the_equation_per_molecule_eV": {"rev-vdW-DF2": -2.3, "r²SCAN+rVV10": -2.55, "optB88-vdW": -3.05, "BEEF-vdW": -1.46}, "energy_per_area_in_rev-vdW-DF2_eV_per_nm²": -8.6, "change_of_work_function_eV": {"rev-vdW-DF2": -1.78, "r²SCAN+rVV10": -1.74, "optB88-vdW": -1.74, "BEEF-vdW": -1.6}, "work_function_of_the_clean_slab_eV": {"rev-vdW-DF2": 5.99, "r²SCAN+rVV10": 5.84, "optB88-vdW": 6.0, "BEEF-vdW": 5.93}, "tilt_of_each_tail_degrees": [50], "thickness_Å": 17.9, "gauche_bonds_within_the_cell's_tails": 0, "each_molecule's_bonds_to_the_face_Å": ["O–Pt 2.14, O–Pt 2.20"], "packings_relaxed_with_the_potential": 239, "DFT's_other_packings_above_it_eV_per_molecule": [0.04]}], "between_the_densities": {"molecules_per_nm²_with_the_lowest_energy_per_molecule": {"rev-vdW-DF2": 3.75, "r²SCAN+rVV10": 3.75, "optB88-vdW": 3.75, "BEEF-vdW": 3.75}, "one_density_is_within_0.05_eV_of_the_lowest_in_every_method": true, "energy_of_each_added_molecule_eV": {"from 3.75 to 4.28 per nm²": {"rev-vdW-DF2": -1.6, "r²SCAN+rVV10": -1.2, "optB88-vdW": -1.9, "BEEF-vdW": -1.4}, "from 4.28 to 5.00 per nm²": {"rev-vdW-DF2": -2.0, "r²SCAN+rVV10": -3.0, "optB88-vdW": -3.3, "BEEF-vdW": 0.6}}, "note": "An added molecule's energy is a small difference between two layers, which magnifies their errors several times."}, "structure_of_one_layer": {"molecules_per_nm²": 5.0, "cell_Å": [[-4.163, 2.404, 0.0], [0.0, -4.807, 0.0], [0.0, 0.0, 54.0]], "atoms_Å": ["Pt -1.39 -0.80 1.00 held", "Pt 0.00 -1.60 3.27 held", "Pt -2.78 0.32 5.61", "Pt -1.39 0.14 7.92", "Pt -2.78 1.60 1.00 held", "Pt -1.39 0.80 3.27 held", "Pt -4.18 2.72 5.56", "Pt -2.77 -2.26 7.86", "Pt 0.00 -3.21 1.00 held", "Pt -2.78 -1.60 3.27 held", "Pt -1.37 -2.09 5.55", "Pt -4.15 0.14 7.94", "O -0.11 -2.34 10.14", "P -1.14 -3.32 10.72", "O -1.22 -4.69 10.05", "O -2.61 -2.66 10.70", "C -0.74 -3.58 12.46", "C -1.74 -4.51 13.17", "C -1.27 -4.89 14.57", "C -2.24 -5.81 15.31", "C -1.76 -6.20 16.71", "C -2.72 -7.12 17.46", "C -2.22 -7.51 18.85", "C -3.18 -8.43 19.60", "C -2.68 -8.83 20.99", "C -3.64 -9.74 21.74", "C -3.14 -10.13 23.13", "C -4.09 -11.05 23.89", "C -3.58 -11.43 25.28", "C -4.53 -12.34 26.06", "C -4.01 -12.71 27.45", "C -4.95 -13.60 28.25", "C -4.41 -13.96 29.63", "C -5.36 -14.83 30.45", "H -3.33 -3.35 10.54", "H 0.27 -4.01 12.47", "H -0.69 -2.60 12.96", "H -2.72 -4.02 13.22", "H -1.88 -5.42 12.55", "H -0.29 -5.39 14.51", "H -1.11 -3.98 15.17", "H -3.23 -5.31 15.39", "H -2.42 -6.72 14.71", "H -0.77 -6.70 16.62", "H -1.58 -5.29 17.31", "H -3.70 -6.62 17.55", "H -2.90 -8.03 16.86", "H -2.04 -6.60 19.45", "H -1.24 -8.01 18.76", "H -3.36 -9.34 19.00", "H -4.17 -7.93 19.69", "H -2.50 -7.91 21.59", "H -1.70 -9.32 20.90", "H -4.62 -9.24 21.84", "H -3.82 -10.65 21.15", "H -2.15 -10.63 23.04", "H -2.95 -9.22 23.73", "H -4.27 -11.97 23.30", "H -5.08 -10.55 23.99", "H -3.40 -10.51 25.87", "H -2.60 -11.93 25.19", "H -5.52 -11.85 26.15", "H -4.71 -13.27 25.48", "H -3.03 -13.21 27.35", "H -3.81 -11.78 28.02", "H -5.15 -14.53 27.68", "H -5.93 -13.10 28.35", "H -3.44 -14.47 29.52", "H -4.20 -13.03 30.19", "H -6.32 -14.31 30.63", "H -5.59 -15.77 29.91", "H -4.93 -15.10 31.43"]}, "run_times": ["rev-vdW-DF2 relaxation of a molecule in VASP, with the learned potential PET-MAD-S choosing the steps, 3 runs (61 atoms): 573 to 789 s each on 32 vCPUs (AMD EPYC).", "single points of a molecule in VASP, in rev-vdW-DF2, optB88-vdW, BEEF-vdW (61 atoms): 480 s on 32 vCPUs (AMD EPYC).", "single points of a molecule in VASP, in r²SCAN+rVV10 (61 atoms): 666 s on 32 vCPUs (Intel Xeon).", "rev-vdW-DF2 relaxation of a molecule in VASP, with the learned potential PET-MAD-S choosing the steps (2 atoms): 160 s on 8 vCPUs (AMD EPYC).", "single points of a molecule in VASP, in rev-vdW-DF2, optB88-vdW, BEEF-vdW (2 atoms): 206 s on 8 vCPUs (AMD EPYC).", "single points of a molecule in VASP, in r²SCAN+rVV10 (2 atoms): 183 s on 8 vCPUs (AMD EPYC).", "search over packings with the learned potential PET-MAD-S and D3, 12 runs (24 to 76 atoms): 118 to 649 s each on 16 vCPUs (AMD EPYC, Intel Xeon).", "rev-vdW-DF2 relaxation in VASP, with the learned potential PET-MAD-S choosing the steps, 13 runs (72 to 148 atoms): 1,171 to 37,740 s each on 32 vCPUs (AMD EPYC, Intel Xeon).", "rev-vdW-DF2 relaxation in VASP, with the learned potential PET-MAD-S choosing the steps, 7 runs (12 to 28 atoms): 680 to 2,173 s each on 16 vCPUs (AMD EPYC, Intel Xeon).", "single points in VASP, in rev-vdW-DF2, optB88-vdW, BEEF-vdW, 3 runs (72 to 148 atoms): 1,947 to 5,875 s each on 32 vCPUs (AMD EPYC).", "single points in VASP, in r²SCAN+rVV10, 6 runs (12 to 148 atoms): 2,600 to 11,320 s each on 32 vCPUs (AMD EPYC, Intel Xeon).", "single points in VASP, in rev-vdW-DF2, with spin, 3 runs (72 to 148 atoms): 823 to 2,601 s each on 32 vCPUs (AMD EPYC).", "single points in VASP, in rev-vdW-DF2, optB88-vdW, BEEF-vdW, 3 runs (12 to 28 atoms): 1,770 to 3,042 s each on 16 vCPUs (AMD EPYC, Intel Xeon).", "search over packings with the learned potential PET-MAD-S and D3, 6 runs (52 to 148 atoms): 319 to 1,835 s each on 32 vCPUs (AMD EPYC, Intel Xeon)."]}